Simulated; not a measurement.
{"material": "R-3c Ga₂O₃(01-12) on P2/c InTaO₄(010)", "family": "junctions of semiconductors and insulators", "design": {"substrate": "InTaO4", "film": "Ga2O3 R-3c", "fit": 1}, "method": "One abrupt interface between two stoichiometric slabs in vacuum, at 0 K, with the film strained to the substrate. Indices are on the axes of each space group's standard setting. Each crystal was relaxed beforehand in r²SCAN+rVV10 in VASP. The learned potential PET-MAD ranked its faces and endings, and with D3 chose the arrangement, and but for magnetic metals and some other magnets set the film's thinning and inner displacements and each slab's far face, which DFT holds as they are. r²SCAN+rVV10 in our DFT code (PAW, 480 eV, dipole correction) relaxed up to 6 Å on each side of the interface, and the same atoms of each slab alone, for up to three pairs of endings. The values are those of the pair with the highest work of separation less the cost of its two cuts, which is the potential's less what the bare slabs gain in DFT. Band edges are those of the unstrained bulk crystals in HSE06, plus any spin–orbit shift from r²SCAN in VASP, lined up by the atoms' potentials in each slab's middle, and followed to the interface along any field there.", "check_against_measurements": {"summary": "The valence offsets were compared with published measurements on 103 pairs, whatever face was measured, and the conduction offsets on 40, many of them derived from measured gaps. They were 0.91 and 0.93 eV off (root mean square). Half of the valence offsets were within 0.38 eV, but 19 missed by over 1 eV, and the worst by 3.9 eV. Sorted afterwards, those with a face that is said to be made neutral by a partly filled plane, or with a warning of a field, did no better than predicting no change, and those with a gap of over 6 eV were about 1.2 eV off. The work and the dipole are unchecked. About a fifth of the library was added after this comparison: most of its magnets, ordered alloys and semimetals, every crystal of over 24 atoms, and those with Pr, Nd or a noble gas.", "properties": {"valence offset": {"bar": "missed, with a mean error in a change of 0.92 eV, against a bar of 0.35 and 1.76 for predicting no change", "least_change_taken_as_resolved": "0.95 eV"}, "conduction offset": {"bar": "missed, with a mean error in a change of 0.70 eV, against a bar of 0.35 and 1.42 for predicting no change", "least_change_taken_as_resolved": "0.95 eV"}}}, "known_limit": "Our DFT code often warns that a k-mesh, which is shifted off Γ, lacks the crystal's symmetry. For 107 bulk crystals with that warning, the HSE06 gaps were within 0.1 eV of VASP's. Its effect on the slabs is untested.", "warnings": ["Nothing tests how far the two crystals would react in time, or whether this interface could be grown. Other faces, endings or oxygen contents can give very different values."], "substrate": {"formula": "InTaO4", "space_group": "P2/c", "lattice_lengths_A": [4.837, 5.782, 5.162], "face": "(010)", "cells_in_the_ending": 1, "outer_planes_before_relaxing": "O₂, In at 0.3 Å, Ta at 1.2 Å, O₂ at 1.6 Å", "on_the_relaxed_bare_face": "each element's outermost atom lies at a depth of 0.0 Å for O, 0.5 Å for In and 1.1 Å for Ta", "hse06_gap_eV": 5.36, "r2scan_rvv10_gap_without_spin_orbit_coupling_eV": 4.31, "spin_orbit_coupling_included": true, "bare_ionisation_energy_eV": 8.05, "bare_electron_affinity_eV": 2.7}, "film": {"formula": "Ga2O3", "space_group": "R-3c", "lattice_lengths_A": [4.985, 4.985, 13.421], "face": "(01-12)", "cells_in_the_ending": 1, "outer_planes_before_relaxing": "O₂, Ga₂ at 0.3 Å, O₂ at 1.1 Å, Ga₂ at 1.9 Å", "on_the_relaxed_bare_face": "each element's outermost atom lies at a depth of 0.0 Å for O and 0.4 Å for Ga", "note": "The lattice lengths are the unstrained crystal's, and the bare levels the strained film's.", "hse06_gap_eV": 4.63, "r2scan_rvv10_gap_without_spin_orbit_coupling_eV": 3.53, "spin_orbit_coupling_included": true, "bare_ionisation_energy_eV": 8.1, "bare_electron_affinity_eV": 3.47}, "fit": "1 cell of Ga₂O₃(01-12) on 1 of InTaO₄(010), with [2-1-10] along [100], in 25.0 Å² and 98 atoms; the film is strained by −1.8% and −4.1% in the plane and +3.7% along its normal", "values": {"valence_offset_eV": 0.78, "conduction_offset_eV": 0.06, "work_of_separation_J_per_m2": 2.03, "shortest_distance_across_A": 1.99, "interface_dipole_eV": 0.84, "alignment": "between types I and II, as the two conduction edges are nearly level"}, "standard_errors": {}, "definitions": {"valence_offset_eV": "The film's valence edge less the substrate's.", "conduction_offset_eV": "The film's conduction edge less the substrate's.", "work_of_separation_J_per_m2": "The energy to part the interface into two relaxed slabs, with the film still strained.", "shortest_distance_across_A": "The shortest distance between an atom of the substrate and one of the film.", "interface_dipole_eV": "How far joining raises the film's levels against the substrate's, from where a common vacuum level puts them."}, "search": ["the learned potential PET-MAD, with D3's dispersion, relaxed 32 placings, and has a work of separation of 2.02 J/m² for this one", "InTaO₄ ends, before relaxing and in one cell of its face, in O₂, In at 0.3 Å, Ta at 1.2 Å, O₂ at 1.6 Å", "Ga₂O₃ ends, before relaxing and in one cell of its face, in O₂, Ga₂ at 0.3 Å, O₂ at 1.1 Å, Ga₂ at 1.9 Å"], "other_endings": [], "bonding": "shortest distance across 1.99 Å (Ga–O, the film's atom first); contacts within 1.17 times their covalent radii and 0.7 Å of both atoms' shortest: Ga–O 8.0 per nm² at 1.99–2.04 Å, O–In 4.0 per nm² at 2.11 Å", "structure": {"cell_A": [[4.837, 0.0, 0.0], [0.12, 5.161, 0.0], [0.0, 0.0, 53.76]], "symbols": "O O In Ta O O O O Ta In O O O O In Ta O O O O Ta In O O O O In Ta O O O O Ta In O O O O In Ta O O O O Ta In O O O O Ga Ga O O Ga Ga O O O O Ga Ga O O Ga Ga O O O O Ga Ga O O Ga Ga O O O O Ga Ga O O Ga Ga O O O O Ga Ga O O Ga Ga O O", "substrate_atoms": 48, "positions_from_the_learned_potential_A": [[1.3, 2.28, 6.53], [3.59, 0.31, 6.53], [4.92, 3.88, 7.06], [2.45, 1.29, 7.65], [1.47, 4.89, 8.16], [3.54, 2.85, 8.16], [3.47, 0.31, 9.31], [1.43, 2.28, 9.31], [2.51, 3.87, 9.76], [4.87, 1.29, 10.57], [3.74, 3.09, 10.94], [1.27, 4.65, 10.94], [1.21, 2.07, 12.29], [3.69, 0.51, 12.29], [0.09, 3.87, 12.63], [2.45, 1.29, 13.49], [1.49, 4.84, 13.91], [3.53, 2.91, 13.91], [3.47, 0.33, 15.09], [1.43, 2.25, 15.09], [2.51, 3.87, 15.5], [0.03, 1.29, 16.36], [3.75, 3.09, 16.7], [1.27, 4.65, 16.7], [1.21, 2.07, 18.08], [3.69, 0.51, 18.08], [0.09, 3.87, 18.42], [2.45, 1.29, 19.28], [1.49, 4.84, 19.69], [3.53, 2.91, 19.69], [3.47, 0.33, 20.87], [1.43, 2.25, 20.87], [2.51, 3.87, 21.28], [0.03, 1.29, 22.14], [3.75, 3.09, 22.48], [1.27, 4.65, 22.48], [1.22, 2.07, 23.84], [3.67, 0.51, 23.83], [0.09, 3.87, 24.19], [2.45, 1.29, 25.03], [1.48, 4.86, 25.46], [3.54, 2.89, 25.46], [3.55, 0.26, 26.56], [1.35, 2.33, 26.58], [2.52, 3.88, 27.03], [0.04, 1.32, 27.84], [3.41, 2.82, 28.3], [1.6, 4.93, 28.28], [4.17, 0.52, 47.2], [0.44, 3.09, 47.23], [0.92, 1.36, 46.79], [3.71, 3.95, 46.78], [2.61, 2.52, 46.13], [2.1, 5.09, 46.15], [3.46, 1.06, 45.3], [1.19, 3.64, 45.3], [0.35, 1.8, 44.9], [4.32, 4.38, 44.9], [1.88, 3.5, 43.49], [2.76, 0.92, 43.5], [3.57, 4.26, 43.14], [1.08, 1.68, 43.14], [0.11, 0.24, 42.33], [4.49, 2.82, 42.32], [1.15, 3.97, 41.5], [3.53, 1.39, 41.5], [2.86, 4.72, 41.17], [1.84, 2.14, 41.17], [4.24, 1.24, 39.71], [0.42, 3.82, 39.71], [1.11, 1.99, 39.39], [3.56, 4.57, 39.39], [2.6, 3.14, 38.56], [2.02, 0.55, 38.56], [3.52, 1.7, 37.73], [1.18, 4.28, 37.73], [0.38, 2.45, 37.41], [4.32, 5.03, 37.41], [1.89, 4.13, 35.95], [2.78, 1.55, 35.95], [3.59, 4.88, 35.62], [1.09, 2.3, 35.62], [0.13, 0.87, 34.82], [4.51, 3.45, 34.8], [1.16, 4.59, 33.96], [3.55, 2.02, 33.98], [2.75, 0.19, 33.67], [1.86, 2.77, 33.62], [4.27, 1.86, 32.22], [0.45, 4.48, 32.2], [1.15, 2.6, 31.82], [3.46, 0.06, 31.9], [2.69, 3.81, 31.03], [2.11, 1.17, 30.98], [3.62, 2.37, 30.26], [1.18, 4.83, 30.21], [0.52, 3.06, 30.01], [4.32, 0.63, 29.75]], "relaxed_positions_A": [[1.3, 2.28, 6.53], [3.59, 0.31, 6.53], [4.92, 3.88, 7.06], [2.45, 1.29, 7.65], [1.47, 4.89, 8.16], [3.54, 2.85, 8.16], [3.47, 0.31, 9.31], [1.43, 2.28, 9.31], [2.51, 3.87, 9.76], [4.87, 1.29, 10.57], [3.74, 3.09, 10.94], [1.27, 4.65, 10.94], [1.21, 2.07, 12.29], [3.69, 0.51, 12.29], [0.09, 3.87, 12.63], [2.45, 1.29, 13.49], [1.49, 4.84, 13.91], [3.53, 2.91, 13.91], [3.47, 0.33, 15.09], [1.43, 2.25, 15.09], [2.51, 3.87, 15.5], [0.03, 1.29, 16.36], [3.75, 3.09, 16.7], [1.27, 4.65, 16.7], [1.21, 2.07, 18.08], [3.69, 0.51, 18.08], [0.09, 3.87, 18.42], [2.45, 1.29, 19.28], [1.49, 4.84, 19.69], [3.53, 2.91, 19.69], [3.47, 0.33, 20.87], [1.43, 2.25, 20.87], [2.51, 3.87, 21.28], [0.03, 1.29, 22.14], [3.75, 3.09, 22.48], [1.27, 4.65, 22.48], [1.23, 2.07, 23.83], [3.67, 0.51, 23.83], [0.09, 3.87, 24.2], [2.45, 1.29, 25.04], [1.48, 4.86, 25.48], [3.54, 2.89, 25.48], [3.56, 0.27, 26.57], [1.35, 2.33, 26.58], [2.53, 3.89, 27.05], [0.05, 1.33, 27.86], [3.39, 2.81, 28.31], [1.59, 4.93, 28.3], [4.15, 0.51, 47.2], [0.42, 3.08, 47.23], [0.9, 1.35, 46.79], [3.7, 3.93, 46.78], [2.6, 2.51, 46.13], [2.09, 5.08, 46.15], [3.45, 1.05, 45.29], [1.18, 3.62, 45.3], [0.34, 1.79, 44.9], [4.31, 4.37, 44.9], [1.86, 3.48, 43.49], [2.75, 0.9, 43.5], [3.56, 4.24, 43.14], [1.06, 1.66, 43.14], [0.1, 0.23, 42.33], [4.48, 2.81, 42.32], [1.14, 3.96, 41.5], [3.52, 1.38, 41.5], [2.84, 4.71, 41.17], [1.82, 2.13, 41.17], [4.22, 1.23, 39.71], [0.4, 3.81, 39.71], [1.09, 1.98, 39.39], [3.55, 4.56, 39.38], [2.59, 3.12, 38.56], [2.01, 0.54, 38.56], [3.5, 1.69, 37.73], [1.16, 4.27, 37.73], [0.37, 2.44, 37.41], [4.31, 5.02, 37.4], [1.87, 4.12, 35.95], [2.77, 1.54, 35.95], [3.58, 4.87, 35.62], [1.08, 2.29, 35.62], [0.12, 0.85, 34.81], [4.5, 3.44, 34.8], [1.15, 4.58, 33.97], [3.53, 2.0, 33.99], [2.73, 0.17, 33.67], [1.85, 2.75, 33.62], [4.26, 1.84, 32.22], [0.43, 4.46, 32.2], [1.13, 2.58, 31.83], [3.45, 0.04, 31.91], [2.67, 3.78, 31.04], [2.09, 1.15, 30.99], [3.61, 2.35, 30.28], [1.16, 4.81, 30.23], [0.5, 3.04, 30.01], [4.3, 0.6, 29.75]], "largest_force_eV_per_A": 0.027}, "run_times": ["structure search with the learned potential PET-MAD and D3 (98 atoms): 306 s on 16 vCPUs (AMD EPYC).", "r²SCAN+rVV10 potentials and edges of a bulk crystal in our DFT code, 2 runs (10 to 12 atoms): 5 s each on 16 vCPUs (AMD EPYC).", "HSE06 band edges of a bulk crystal in our DFT code, 2 runs (10 to 12 atoms): 7 to 8 s each on 16 vCPUs (AMD EPYC).", "r²SCAN+rVV10 relaxation of a slab in our DFT code, 3 runs (48 to 98 atoms): 33 to 262 s each on 16 vCPUs (AMD EPYC, Intel Xeon).", "r²SCAN+rVV10 single point of a slab in our DFT code, 3 runs (48 to 98 atoms): 23 to 96 s each on 16 vCPUs (AMD EPYC, Intel Xeon)."]}